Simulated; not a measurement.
{"material": "Fm-3m AgCl(100) on C2/c Li₃TaO₄(001)", "family": "junctions of semiconductors and insulators", "design": {"substrate": "Li3TaO4", "film": "AgCl", "fit": 1}, "method": "One abrupt interface between two stoichiometric slabs in vacuum, at 0 K, with the film strained to the substrate. Indices are on the axes of each space group's standard setting. Each crystal was relaxed beforehand in r²SCAN+rVV10 in VASP. The learned potential PET-MAD ranked its faces and endings, and with D3 chose the arrangement, and but for magnetic metals and some other magnets set the film's thinning and inner displacements and each slab's far face, which DFT holds as they are. r²SCAN+rVV10 in our DFT code (PAW, 480 eV, dipole correction) relaxed up to 6 Å on each side of the interface, and the same atoms of each slab alone, for up to three pairs of endings. The values are those of the pair with the highest work of separation less the cost of its two cuts, which is the potential's less what the bare slabs gain in DFT. Band edges are those of the unstrained bulk crystals in HSE06, plus any spin–orbit shift from r²SCAN in VASP, lined up by the atoms' potentials in each slab's middle, and followed to the interface along any field there.", "check_against_measurements": {"summary": "The valence offsets were compared with published measurements on 103 pairs, whatever face was measured, and the conduction offsets on 40, many of them derived from measured gaps. They were 0.91 and 0.93 eV off (root mean square). Half of the valence offsets were within 0.38 eV, but 19 missed by over 1 eV, and the worst by 3.9 eV. Sorted afterwards, those with a face that is said to be made neutral by a partly filled plane, or with a warning of a field, did no better than predicting no change, and those with a gap of over 6 eV were about 1.2 eV off. The work and the dipole are unchecked. About a fifth of the library was added after this comparison: most of its magnets, ordered alloys and semimetals, every crystal of over 24 atoms, and those with Pr, Nd or a noble gas.", "properties": {"valence offset": {"bar": "missed, with a mean error in a change of 0.92 eV, against a bar of 0.35 and 1.76 for predicting no change", "least_change_taken_as_resolved": "0.95 eV"}, "conduction offset": {"bar": "missed, with a mean error in a change of 0.70 eV, against a bar of 0.35 and 1.42 for predicting no change", "least_change_taken_as_resolved": "0.95 eV"}}}, "known_limit": "Our DFT code often warns that a k-mesh, which is shifted off Γ, lacks the crystal's symmetry. For 107 bulk crystals with that warning, the HSE06 gaps were within 0.1 eV of VASP's. Its effect on the slabs is untested.", "warnings": ["Only those faces of Li₃TaO₄ that have small cells were tried, so it may have one of lower energy.", "Nothing tests how far the two crystals would react in time, or whether this interface could be grown. Other faces, endings or oxygen contents can give very different values."], "substrate": {"formula": "Li3TaO4", "space_group": "C2/c", "lattice_lengths_A": [8.431, 8.459, 9.246], "face": "(001)", "cells_in_the_ending": 1, "outer_planes_before_relaxing": "Li₃TaO₄, Li₃TaO₄ at 2.2 Å", "on_the_relaxed_bare_face": "each element's outermost atom lies at a depth of 0.0 Å for O, 0.2 Å for Li and 0.6 Å for Ta", "hse06_gap_eV": 6.16, "r2scan_rvv10_gap_without_spin_orbit_coupling_eV": 5.12, "spin_orbit_coupling_included": true, "bare_ionisation_energy_eV": 7.78, "bare_electron_affinity_eV": 1.62}, "film": {"formula": "AgCl", "space_group": "Fm-3m", "lattice_lengths_A": [5.502, 5.502, 5.502], "face": "(100)", "cells_in_the_ending": 1, "outer_planes_before_relaxing": "AgCl, AgCl at 2.8 Å", "on_the_relaxed_bare_face": "each element's outermost atom lies at a depth of 0.0 Å for Cl and 0.5 Å for Ag", "note": "The lattice lengths are the unstrained crystal's, and the bare levels the strained film's.", "hse06_gap_eV": 2.36, "r2scan_rvv10_gap_without_spin_orbit_coupling_eV": 1.42, "spin_orbit_coupling_included": true, "bare_ionisation_energy_eV": 6.39, "bare_electron_affinity_eV": 4.03}, "fit": "5 cells of AgCl(100) on 2 of Li₃TaO₄(001), with [031] along [100], in 71.3 Å² and 240 atoms; the film is strained by −2.8% and −3.1% in the plane and +3.1% along its normal", "values": {"valence_offset_eV": 1.54, "conduction_offset_eV": -2.26, "work_of_separation_J_per_m2": 0.51, "shortest_distance_across_A": 2.4, "interface_dipole_eV": 0.16, "alignment": "straddling (type I), with the lower conduction edge in AgCl and the higher valence edge in AgCl"}, "standard_errors": {"valence_offset_eV": 0.08, "conduction_offset_eV": 0.08, "interface_dipole_eV": 0.14, "shortest_distance_across_A": 0.02}, "definitions": {"valence_offset_eV": "The film's valence edge less the substrate's.", "conduction_offset_eV": "The film's conduction edge less the substrate's.", "work_of_separation_J_per_m2": "The energy to part the interface into two relaxed slabs, with the film still strained.", "shortest_distance_across_A": "The shortest distance between an atom of the substrate and one of the film.", "interface_dipole_eV": "How far joining raises the film's levels against the substrate's, from where a common vacuum level puts them.", "standard_errors": "Rough allowances for tied endings, a field in a slab, charge in r²SCAN's bands or a semimetal's gap on the k-mesh. They aren't statistical, and leave out the method's own error."}, "search": ["the learned potential PET-MAD, with D3's dispersion, relaxed 32 placings of 2 pairs of endings, and has a work of separation of 0.55 J/m² for this one", "Li₃TaO₄ ends, before relaxing and in one cell of its face, in Li₃TaO₄, Li₃TaO₄ at 2.2 Å", "AgCl ends, before relaxing and in one cell of its face, in AgCl, AgCl at 2.8 Å"], "other_endings": ["in the same DFT with Li₃TaO₄ ending in Li₃TaO₄, Li₃TaO₄ at 2.1 Å, which ranks 0.00 J/m² behind: valence offset +1.70 eV, conduction offset −2.10 eV, dipole +0.44 eV and work of separation 0.51 J/m², with a bare ionisation energy of 7.65 eV for Li₃TaO₄ and Ag–O nearest across (its joined cell's furthest atom, of Ag, moved 0.66 Å)", "another pair of endings ties with the first, in this ranking or in the potential's alone, so its values could have come first"], "bonding": "shortest distance across 2.40 Å (Ag–O, the film's atom first); contacts within 1.17 times their covalent radii and 0.7 Å of both atoms' shortest: Ag–O 1.4 per nm² at 2.40 Å, Cl–Ta 1.4 per nm² at 2.70 Å, Ag–Li 8.4 per nm² at 2.93–3.19 Å, Ag–Ta 1.4 per nm² at 3.17 Å", "structure": {"cell_A": [[5.952, 5.971, 0.0], [-5.991, 5.971, 0.0], [0.0, 0.0, 56.0]], "symbols": "Li O O Li Ta O Li O O Li O Ta Li O O Li Li O O Li Ta O Li O O Li O Ta Li O O Li Li O O Li Ta O Li O O Li O Ta Li O O Li Li O O Li Ta O Li O O Li O Ta Li O O Li Li O O Li Ta O Li O O Li O Ta Li O O Li Li O O Li Ta O Li O O Li O Ta Li O O Li Li O O Li Ta O Li O O Li O Ta Li O O Li Li O O Li Ta O Li O O Li O Ta Li O O Li Li O O Li Ta O Li O O Li O Ta Li O O Li Li O O Li Ta O Li O O Li O Ta Li O O Li Ag Cl Ag Cl Ag Cl Ag Cl Ag Cl Ag Cl Ag Cl Ag Cl Ag Cl Ag Cl Ag Cl Ag Cl Ag Cl Ag Cl Ag Cl Ag Cl Ag Cl Ag Cl Ag Cl Ag Cl Ag Cl Ag Cl Ag Cl Ag Cl Ag Cl Ag Cl Ag Cl Ag Cl Ag Cl Ag Cl Ag Cl Ag Cl Ag Cl Ag Cl Ag Cl Ag Cl Ag Cl Ag Cl Ag Cl Ag Cl", "substrate_atoms": 160, "positions_from_the_learned_potential_A": [[0.89, 2.08, 7.35], [-3.48, 6.94, 7.19], [-0.97, 9.61, 7.14], [0.33, 5.12, 7.42], [-2.05, 8.11, 7.62], [-0.72, 6.78, 7.55], [3.65, 5.22, 7.39], [2.32, 3.66, 7.63], [-2.27, 8.29, 9.5], [-3.85, 6.71, 9.47], [0.76, 5.15, 9.49], [2.02, 3.76, 9.53], [-0.47, 6.69, 9.57], [0.84, 2.29, 9.62], [3.63, 5.14, 9.66], [-0.79, 9.72, 9.71], [-2.29, 8.23, 11.56], [2.34, 3.82, 11.52], [-0.82, 6.65, 11.56], [0.76, 2.0, 11.61], [3.71, 5.43, 11.62], [-3.68, 6.67, 11.68], [0.73, 5.32, 11.73], [-0.85, 9.8, 11.72], [3.8, 5.13, 13.58], [2.24, 3.65, 13.59], [0.67, 2.3, 13.63], [-0.77, 9.5, 13.67], [-3.76, 6.98, 13.68], [-2.2, 8.27, 13.73], [0.64, 5.15, 13.77], [-0.76, 6.71, 13.78], [3.73, 5.22, 15.64], [-0.69, 9.8, 15.64], [-3.81, 6.66, 15.68], [-2.52, 8.22, 15.73], [0.94, 5.23, 15.74], [2.18, 3.81, 15.79], [0.83, 2.24, 15.82], [-0.66, 6.64, 15.83], [0.63, 5.31, 17.7], [-0.86, 9.71, 17.71], [-2.21, 8.14, 17.74], [-0.97, 6.72, 17.79], [2.48, 3.73, 17.8], [3.77, 5.29, 17.85], [0.66, 2.15, 17.89], [-3.77, 6.73, 17.89], [0.72, 5.24, 19.75], [-0.67, 6.8, 19.75], [2.16, 3.68, 19.8], [3.73, 4.97, 19.85], [0.74, 2.44, 19.85], [-0.7, 9.65, 19.9], [-2.27, 8.3, 19.93], [-3.83, 6.82, 19.94], [0.81, 2.13, 21.81], [-0.76, 6.61, 21.78], [3.65, 5.3, 21.85], [-3.76, 6.51, 21.9], [-0.78, 9.96, 21.9], [0.8, 5.3, 21.95], [-2.37, 8.12, 21.99], [2.24, 3.73, 21.94], [0.75, 2.21, 23.88], [-3.67, 6.8, 23.86], [-0.84, 9.63, 23.91], [0.42, 5.26, 23.9], [-2.04, 8.18, 23.95], [-0.79, 6.79, 24.01], [3.87, 5.23, 24.06], [2.27, 3.66, 23.95], [-2.42, 8.26, 25.85], [-3.82, 6.78, 25.95], [0.78, 5.21, 25.87], [2.06, 3.84, 25.81], [-0.4, 6.75, 25.98], [0.83, 2.4, 26.13], [3.54, 5.01, 26.13], [-0.9, 9.77, 26.13], [0.87, 8.05, 7.35], [2.49, 6.94, 7.19], [-0.95, 3.64, 7.14], [0.31, 11.09, 7.42], [-2.03, 2.14, 7.62], [-0.7, 0.81, 7.55], [-2.32, 5.22, 7.39], [-3.65, 3.66, 7.63], [-2.25, 2.32, 9.5], [2.13, 6.71, 9.47], [0.74, 11.12, 9.49], [2.0, 9.74, 9.53], [-0.45, 0.72, 9.57], [0.82, 8.26, 9.62], [-2.34, 5.14, 9.66], [-0.78, 3.75, 9.71], [3.68, 8.23, 11.56], [-3.63, 3.82, 11.52], [5.15, 6.65, 11.56], [0.74, 7.97, 11.61], [-2.26, 5.43, 11.62], [2.3, 6.67, 11.68], [-5.25, 5.32, 11.73], [-0.83, 3.83, 11.72], [-2.17, 5.13, 13.58], [2.22, 9.62, 13.59], [0.65, 8.27, 13.63], [-0.75, 3.53, 13.67], [2.21, 6.98, 13.68], [-2.18, 2.3, 13.73], [0.62, 11.12, 13.77], [5.21, 6.71, 13.78], [-2.24, 5.22, 15.64], [-0.67, 3.83, 15.64], [2.16, 6.66, 15.68], [3.45, 8.22, 15.73], [-5.04, 5.23, 15.74], [-3.8, 3.81, 15.79], [0.81, 8.21, 15.82], [-0.64, 0.67, 15.83], [0.61, 11.28, 17.7], [-0.84, 3.74, 17.71], [3.76, 8.14, 17.74], [5.0, 6.72, 17.79], [-3.49, 3.73, 17.8], [-2.2, 5.29, 17.85], [0.64, 8.12, 17.89], [2.2, 6.73, 17.89], [-5.25, 5.24, 19.75], [-0.65, 0.83, 19.75], [2.14, 9.65, 19.8], [-2.25, 4.97, 19.85], [0.72, 8.42, 19.85], [-0.68, 3.68, 19.9], [-2.25, 2.33, 19.93], [2.14, 6.82, 19.94], [0.8, 8.12, 21.81], [5.21, 6.63, 21.8], [-2.34, 5.27, 21.84], [2.23, 6.53, 21.91], [-0.8, 3.96, 21.91], [-5.18, 5.28, 21.97], [3.6, 8.15, 22.02], [-3.72, 3.72, 21.96], [0.76, 8.22, 23.89], [2.32, 6.84, 23.87], [-0.86, 3.7, 23.9], [0.47, 11.18, 23.99], [-2.03, 2.22, 24.01], [-0.78, 0.83, 24.05], [-2.2, 5.23, 24.1], [2.24, 9.64, 24.14], [-2.3, 2.32, 25.94], [2.29, 6.68, 25.98], [0.72, 11.1, 26.08], [2.08, 9.78, 26.05], [-0.45, 0.81, 26.08], [0.9, 8.25, 26.29], [-2.42, 5.11, 26.22], [-0.78, 3.9, 26.05], [-3.56, 3.75, 48.54], [-1.17, 2.55, 48.86], [-1.18, 2.56, 46.03], [-3.57, 3.76, 45.81], [-3.61, 3.72, 43.03], [-1.21, 2.52, 43.03], [-1.21, 2.52, 40.2], [-3.61, 3.72, 40.2], [-3.61, 3.72, 37.36], [-1.21, 2.52, 37.36], [-1.21, 2.52, 34.52], [-3.61, 3.72, 34.52], [-3.59, 3.74, 31.66], [-1.18, 2.57, 31.68], [-1.13, 2.44, 28.79], [-3.6, 3.72, 28.75], [1.22, 1.36, 48.54], [-2.37, 6.14, 48.86], [-2.39, 6.14, 46.03], [1.21, 1.37, 45.81], [1.18, 1.33, 43.03], [-2.42, 6.11, 43.03], [-2.42, 6.11, 40.2], [1.18, 1.33, 40.2], [1.18, 1.33, 37.36], [-2.42, 6.11, 37.36], [-2.42, 6.11, 34.52], [1.18, 1.33, 34.52], [1.19, 1.31, 31.74], [-2.41, 6.09, 31.63], [-2.28, 6.16, 28.36], [-4.66, 7.22, 28.97], [-1.19, 8.52, 48.54], [1.21, 7.33, 48.86], [1.19, 7.34, 46.03], [-1.2, 8.53, 45.81], [-1.23, 8.49, 43.03], [1.16, 7.3, 43.03], [1.16, 7.3, 40.2], [-1.23, 8.49, 40.2], [-1.23, 8.49, 37.36], [1.16, 7.3, 37.36], [1.16, 7.3, 34.52], [-1.23, 8.49, 34.52], [-1.25, 8.46, 31.68], [1.16, 7.37, 31.62], [1.03, 7.3, 28.59], [-1.28, 8.63, 28.85], [3.59, 6.14, 48.54], [-0.0, 10.91, 48.86], [-0.02, 10.92, 46.03], [3.59, 6.14, 45.81], [3.55, 6.11, 43.03], [-0.05, 10.88, 43.03], [-0.05, 10.88, 40.2], [3.55, 6.11, 40.2], [3.55, 6.11, 37.36], [-0.05, 10.88, 37.36], [-0.05, 10.88, 34.52], [3.55, 6.11, 34.52], [3.57, 6.16, 31.75], [-0.06, 10.86, 31.69], [-0.09, 10.99, 28.82], [3.46, 6.23, 28.98], [0.02, 4.94, 48.54], [2.41, 3.75, 48.86], [2.4, 3.75, 46.03], [0.01, 4.95, 45.81], [-0.03, 4.91, 43.03], [2.37, 3.72, 43.03], [2.37, 3.72, 40.2], [-0.03, 4.91, 40.2], [-0.03, 4.91, 37.36], [2.37, 3.72, 37.36], [2.37, 3.72, 34.52], [-0.03, 4.91, 34.52], [-0.01, 4.98, 31.72], [2.37, 3.75, 31.72], [2.36, 3.75, 28.94], [-0.02, 4.82, 28.91]], "relaxed_positions_A": [[0.89, 2.08, 7.35], [-3.48, 6.94, 7.19], [-0.97, 9.61, 7.14], [0.33, 5.12, 7.42], [-2.05, 8.11, 7.62], [-0.72, 6.78, 7.55], [3.65, 5.22, 7.39], [2.32, 3.66, 7.63], [-2.27, 8.29, 9.5], [-3.85, 6.71, 9.47], [0.76, 5.15, 9.49], [2.02, 3.76, 9.53], [-0.47, 6.69, 9.57], [0.84, 2.29, 9.62], [3.63, 5.14, 9.66], [-0.79, 9.72, 9.71], [-2.29, 8.23, 11.56], [2.34, 3.82, 11.52], [-0.82, 6.65, 11.56], [0.76, 2.0, 11.61], [3.71, 5.43, 11.62], [-3.68, 6.67, 11.68], [0.73, 5.32, 11.73], [-0.85, 9.8, 11.72], [3.8, 5.13, 13.58], [2.24, 3.65, 13.59], [0.67, 2.3, 13.63], [-0.77, 9.5, 13.67], [-3.76, 6.98, 13.68], [-2.2, 8.27, 13.73], [0.64, 5.15, 13.77], [-0.76, 6.71, 13.78], [3.73, 5.22, 15.64], [-0.69, 9.8, 15.64], [-3.81, 6.66, 15.68], [-2.52, 8.22, 15.73], [0.94, 5.23, 15.74], [2.18, 3.81, 15.79], [0.83, 2.24, 15.82], [-0.66, 6.64, 15.83], [0.63, 5.31, 17.7], [-0.86, 9.71, 17.71], [-2.21, 8.14, 17.74], [-0.97, 6.72, 17.79], [2.48, 3.73, 17.8], [3.77, 5.29, 17.85], [0.66, 2.15, 17.89], [-3.77, 6.73, 17.89], [0.72, 5.24, 19.75], [-0.67, 6.8, 19.75], [2.16, 3.68, 19.8], [3.73, 4.97, 19.85], [0.74, 2.44, 19.85], [-0.7, 9.65, 19.9], [-2.27, 8.3, 19.93], [-3.83, 6.82, 19.94], [0.81, 2.13, 21.81], [-0.76, 6.62, 21.79], [3.65, 5.29, 21.85], [-3.76, 6.51, 21.9], [-0.78, 9.96, 21.91], [0.8, 5.3, 21.95], [-2.37, 8.12, 21.99], [2.24, 3.72, 21.95], [0.75, 2.21, 23.89], [-3.67, 6.8, 23.86], [-0.84, 9.63, 23.92], [0.42, 5.25, 23.91], [-2.04, 8.18, 23.96], [-0.79, 6.79, 24.01], [3.86, 5.23, 24.07], [2.27, 3.66, 23.96], [-2.41, 8.27, 25.86], [-3.82, 6.78, 25.96], [0.77, 5.2, 25.87], [2.06, 3.84, 25.83], [-0.4, 6.74, 25.99], [0.83, 2.39, 26.12], [3.54, 5.01, 26.13], [-0.9, 9.77, 26.16], [0.87, 8.05, 7.35], [2.49, 6.94, 7.19], [-0.95, 3.64, 7.14], [0.31, 11.09, 7.42], [-2.03, 2.14, 7.62], [-0.7, 0.81, 7.55], [-2.32, 5.22, 7.39], [-3.65, 3.66, 7.63], [-2.25, 2.32, 9.5], [2.13, 6.71, 9.47], [0.74, 11.12, 9.49], [2.0, 9.74, 9.53], [-0.45, 0.72, 9.57], [0.82, 8.26, 9.62], [-2.34, 5.14, 9.66], [-0.78, 3.75, 9.71], [3.68, 8.23, 11.56], [-3.63, 3.82, 11.52], [5.15, 6.65, 11.56], [0.74, 7.97, 11.61], [-2.26, 5.43, 11.62], [2.3, 6.67, 11.68], [-5.25, 5.32, 11.73], [-0.83, 3.83, 11.72], [-2.17, 5.13, 13.58], [2.22, 9.62, 13.59], [0.65, 8.27, 13.63], [-0.75, 3.53, 13.67], [2.21, 6.98, 13.68], [-2.18, 2.3, 13.73], [0.62, 11.12, 13.77], [5.21, 6.71, 13.78], [-2.24, 5.22, 15.64], [-0.67, 3.83, 15.64], [2.16, 6.66, 15.68], [3.45, 8.22, 15.73], [-5.04, 5.23, 15.74], [-3.8, 3.81, 15.79], [0.81, 8.21, 15.82], [-0.64, 0.67, 15.83], [0.61, 11.28, 17.7], [-0.84, 3.74, 17.71], [3.76, 8.14, 17.74], [5.0, 6.72, 17.79], [-3.49, 3.73, 17.8], [-2.2, 5.29, 17.85], [0.64, 8.12, 17.89], [2.2, 6.73, 17.89], [-5.25, 5.24, 19.75], [-0.65, 0.83, 19.75], [2.14, 9.65, 19.8], [-2.25, 4.97, 19.85], [0.72, 8.42, 19.85], [-0.68, 3.68, 19.9], [-2.25, 2.33, 19.93], [2.14, 6.82, 19.94], [0.8, 8.12, 21.81], [5.21, 6.64, 21.82], [-2.34, 5.27, 21.85], [2.23, 6.53, 21.91], [-0.8, 3.96, 21.91], [-5.18, 5.28, 21.97], [3.6, 8.15, 22.02], [-3.73, 3.71, 21.98], [0.77, 8.22, 23.91], [2.32, 6.83, 23.87], [-0.86, 3.69, 23.9], [0.48, 11.18, 24.0], [-2.03, 2.23, 24.02], [-0.78, 0.83, 24.05], [-2.21, 5.23, 24.11], [2.24, 9.64, 24.14], [-2.3, 2.32, 25.95], [2.29, 6.68, 25.99], [0.72, 11.09, 26.08], [2.07, 9.78, 26.06], [-0.46, 0.8, 26.09], [0.9, 8.25, 26.29], [-2.42, 5.1, 26.22], [-0.78, 3.88, 26.08], [-3.56, 3.75, 48.55], [-1.16, 2.56, 48.87], [-1.18, 2.57, 46.05], [-3.57, 3.76, 45.82], [-3.6, 3.73, 43.05], [-1.21, 2.53, 43.05], [-1.21, 2.53, 40.21], [-3.6, 3.73, 40.21], [-3.6, 3.73, 37.38], [-1.21, 2.53, 37.38], [-1.21, 2.53, 34.54], [-3.6, 3.73, 34.54], [-3.59, 3.74, 31.7], [-1.17, 2.56, 31.73], [-1.12, 2.45, 28.91], [-3.6, 3.71, 28.75], [1.23, 1.37, 48.55], [-2.37, 6.15, 48.87], [-2.38, 6.15, 46.05], [1.22, 1.37, 45.82], [1.18, 1.34, 43.05], [-2.41, 6.11, 43.05], [-2.41, 6.11, 40.21], [1.18, 1.34, 40.21], [1.18, 1.34, 37.38], [-2.41, 6.11, 37.38], [-2.41, 6.11, 34.54], [1.18, 1.34, 34.54], [1.2, 1.31, 31.75], [-2.4, 6.08, 31.62], [-2.27, 6.17, 28.37], [-4.66, 7.22, 28.98], [-1.18, 8.53, 48.55], [1.21, 7.34, 48.87], [1.2, 7.34, 46.05], [-1.19, 8.54, 45.82], [-1.23, 8.5, 43.05], [1.17, 7.31, 43.05], [1.17, 7.31, 40.21], [-1.23, 8.5, 40.21], [-1.23, 8.5, 37.38], [1.17, 7.31, 37.38], [1.17, 7.31, 34.54], [-1.23, 8.5, 34.54], [-1.26, 8.47, 31.7], [1.16, 7.37, 31.61], [1.02, 7.3, 28.62], [-1.29, 8.65, 28.84], [3.6, 6.14, 48.55], [0.01, 10.92, 48.87], [-0.01, 10.93, 46.05], [3.59, 6.15, 45.82], [3.56, 6.11, 43.05], [-0.04, 10.89, 43.05], [-0.04, 10.89, 40.21], [3.56, 6.11, 40.21], [3.56, 6.11, 37.38], [-0.04, 10.89, 37.38], [-0.04, 10.89, 34.54], [3.56, 6.11, 34.54], [3.55, 6.16, 31.75], [-0.06, 10.86, 31.72], [-0.09, 10.99, 28.92], [3.47, 6.23, 28.98], [0.02, 4.95, 48.55], [2.42, 3.76, 48.87], [2.4, 3.76, 46.05], [0.01, 4.96, 45.82], [-0.02, 4.92, 43.05], [2.37, 3.73, 43.05], [2.37, 3.73, 40.21], [-0.02, 4.92, 40.21], [-0.02, 4.92, 37.38], [2.37, 3.73, 37.38], [2.37, 3.73, 34.54], [-0.02, 4.92, 34.54], [-0.0, 4.98, 31.74], [2.37, 3.74, 31.75], [2.36, 3.75, 28.98], [-0.0, 4.81, 28.9]], "largest_force_eV_per_A": 0.041}, "run_times": ["structure search with the learned potential PET-MAD and D3 (240 atoms): 501 s on 16 vCPUs (AMD EPYC).", "r²SCAN+rVV10 potentials and edges of a bulk crystal in our DFT code, 2 runs (2 to 32 atoms): 7 to 25 s each on 16 vCPUs (AMD EPYC, Intel Xeon).", "HSE06 band edges of a bulk crystal in our DFT code (32 atoms): 13 s on 60 vCPUs (AMD EPYC).", "HSE06 band edges of a bulk crystal in our DFT code (2 atoms): 9 s on 16 vCPUs (Intel Xeon).", "r²SCAN+rVV10 relaxation of a slab in our DFT code, 5 runs (80 to 240 atoms): 84 to 948 s each on 16 vCPUs (Intel Xeon).", "r²SCAN+rVV10 single point of a slab in our DFT code, 2 runs (240 atoms): 437 to 447 s each on 60 vCPUs (Intel Xeon).", "r²SCAN+rVV10 single point of a slab in our DFT code, 3 runs (80 to 160 atoms): 125 to 151 s each on 16 vCPUs (Intel Xeon)."]}